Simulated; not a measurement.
{"formula": "LaEuBr4", "space_group": "C2/c", "property": "magnetic ground state among collinear orders", "method": {"name": "r²SCAN+rVV10", "program": "dft", "known_error": "On compounds whose moments are Eu's in our tests, it told rightly whether a magnet has a net moment or is an antiferromagnet in 40 of 65, gave a net moment to 25 of the 51 antiferromagnets, and gave moments to all 6 that have no magnetic order. Its competing phases and elements may have used any of our builds. Put on one zero, their energies agreed within 0.13 meV per atom in nine of ten, but about one magnetic run in fifty ended in another state."}, "notes": ["The moments are spins alone, and a site's is that within a sphere whose radius is about 0.4 of its atom's shortest bond.", "The polarisation is averaged over about 0.1 eV.", "r²SCAN can make the volume of a compound of divalent Eu 5% too small."], "caution": "Some of these results are doubtful; see the notes after them.", "structure": {"cell": {"a": 9.538, "b": 13.568, "c": 7.06, "beta": 125.39}, "sites": [["La", "4e", 0, 0.0033, 0.25], ["Eu", "4e", 0, 0.6348, 0.25], ["Br", "8f", 0.1229, 0.1805, 0.0853], ["Br", "8f", 0.19, 0.4387, 0.2561]], "relaxed_in": "r²SCAN+rVV10", "starting_structure": "a guess, made by putting other elements into another crystal's structure, and relaxing or resizing it with learned potentials"}, "values": {"magnetic_order": "ferromagnetic", "kind_of_order_is_decided_in_this_method": false, "net_moment_μB_per_formula_unit": 7.0, "magnetisation_T": 0.44, "site_moments_μB": {"Eu": 6.92}, "spin_polarisation_at_fermi_level_percent": 3, "list_of_orders": [{"order": "parallel spins", "energy_meV_per_magnetic_atom": 0}, {"order": "spins opposed in all of the Eu–Eu pairs at 5.05 Å and none at 5.08 Å", "energy_meV_per_magnetic_atom": 0.8}, {"order": "spins opposed in half of the Eu–Eu pairs at 5.05 Å and all at 5.08 Å", "energy_meV_per_magnetic_atom": 1.4}, {"order": "spins opposed in none of the Eu–Eu pairs at 5.05 Å and all at 5.08 Å", "energy_meV_per_magnetic_atom": 12.7}]}, "ground_state": {"method": "r²SCAN+rVV10", "program": "dft", "energy_above_hull_meV_per_atom": 0}, "notes_on_the_results": {"notes": ["By their coarse meshes of k-points, the list's energies can be several meV off.", "The magnetic order is undecided, since the lowest states are too close to rank with confidence. One of them has opposed spins and no net moment, and the values are for another.", "This is the lowest state found from ten collinear starts. The list's distances and energies, per Eu, are from rougher runs with fewer k-points, on the structure relaxed from parallel spins. With the full k-points, and relaxed only where that promised a gain, the best other state lies 0.5 meV per Eu higher. The list leaves out further states, from +13.2 up. In the list, the state at 0 is a metal.", "r²SCAN puts europium's filled 4f states too high, which often closes a gap, and then makes its magnetic order and spin polarisation unreliable. In that functional the crystal's electrons nearly fill whole bands, so the real one may well be a semiconductor.", "r²SCAN+rVV10 can choose the wrong magnetic order in a metal."]}}